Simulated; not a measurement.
{"formula": "NaReO2F2", "space_group": "Cmcm", "property": "Bader charges", "method": {"name": "r²SCAN, with Bader's analysis of the density", "program": "our DFT code", "known_error": "In our tests on over 100 crystals, our DFT code's and VASP's mean charges of an element differed by 0.01 e in the median, and by about 0.3 e at most, in perchlorates, where our DFT code's match a calculation with all the electrons."}, "notes": ["Sites are numbered by element in the order of the structure's list, and are given only where an element's atoms differ by 0.05 e or more.", "A Bader charge is not an oxidation state: in a salt it's usually smaller, and in an alloy it also counts how the atoms share the space.", "Our own script averages the atoms' charges, and gives any maximum of the density on a bond between two like atoms of a non-metal or metalloid to those atoms.", "Electrons between the atoms, as in an electride, count as an atom's unless the density has a maximum there.", "The values leave out spin–orbit coupling.", "The remaining notes are on the crystal's structure and ground state.", "Without a U, r²SCAN can turn an insulating oxide or halide with moments into a metal.", "r²SCAN can give a metal moments that are too large, or that the real one lacks, and can choose the wrong order."], "structure": {"cell": {"a": 3.742, "b": 15.623, "c": 5.47}, "sites": [["Na", "4c", 0, 0.3012, 0.25], ["Re", "4c", 0, 0.0788, 0.25], ["O", "4a", 0, 0, 0], ["O", "4c", 0, 0.5883, 0.25], ["F", "8f", 0, 0.1766, 0.0055]], "relaxed_in": "r²SCAN", "starting_structure": "a guess, made by putting other elements into another crystal's structure, and relaxing or resizing it with learned potentials"}, "values": {"mean_charges_e": {"Na": 0.92, "Re": 2.68, "O": -1.03, "F": -0.77}, "charges_of_unlike_sites_e": {"O1": -0.99, "O2": -1.07}, "mean_basin_volumes_Å3": {"Na": 8.8, "Re": 10.4, "O": 14.5, "F": 15.0}}, "ground_state": {"method": "r²SCAN", "program": "our DFT code", "energy_above_hull_meV_per_atom": 0, "magnetic_order": "antiferromagnetic"}, "notes_on_the_results": {"notes": ["The basins leave out 2% of the cell, where the density is under 0.001 electrons per bohr³."]}, "run_times": {"this_property": ["Our DFT code, r²SCAN single point with Bader charges (12 atoms, 560 k-points, spin-polarised): 2.0 min on 16 vCPUs (Intel Xeon)."]}}